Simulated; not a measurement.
{"formula": "FrSb2S4", "space_group": "P-1", "property": "relaxed structure and formation energy", "method": {"name": "r²SCAN+rVV10", "program": "dft", "known_error": "On compounds with a large volume per atom in our tests, it missed measured formation enthalpies by 0.06 eV per atom and volumes by 1.7% on average."}, "notes": ["A learned potential took the relaxation's first steps, and DFT finished it. No distortion of lower symmetry was looked for, except any that an order of spins or orbitals brings, so the crystal may be unstable against one.", "The values with spin–orbit coupling rest on a further run, with no atom moved. All the others leave it out.", "The hull is built from a list of measured and predicted phases of these elements, in the same method. Most of those were relaxed by a learned potential and then loosely by DFT, which in a few left the potential's cell as it was.", "A label such as Sb1 counts that element's sites, in the structure's order.", "Our list of phases has no other structure of this formula, so none was compared.", "Nearly all the compounds of Fr from which the hull is built are copies of like elements' compounds, so a missing competing phase is likelier than usual.", "Francium has no stable isotope, so this crystal is radioactive.", "The gap in r²SCAN+rVV10 is typically 20 to 30% too narrow, by our tests."], "structure": {"cell": {"a": 6.469, "b": 6.76, "c": 9.688, "alpha": 80.33, "beta": 88.97, "gamma": 75.28}, "sites": [["Fr", "2i", 0.1772, 0.1643, 0.0684], ["Sb", "2i", 0.1602, 0.1839, 0.5457], ["Sb", "2i", 0.4149, 0.5941, 0.6759], ["S", "2i", 0.0875, 0.475, 0.7129], ["S", "2i", 0.2041, 0.8411, 0.4108], ["S", "2i", 0.3119, 0.9265, 0.7618], ["S", "2i", 0.4131, 0.5767, 0.0761]], "relaxed_in": "r²SCAN+rVV10", "before_relaxation": {"source": "a guess, made by putting other elements into another crystal's structure, with its cell estimated from like compounds, by learned potentials and a fit to DFT's volumes", "space_group": "P-1", "cell": {"a": 6.772, "b": 6.808, "c": 9.856, "alpha": 80.54, "beta": 89.57, "gamma": 76.08}, "sites": [["Fr", "2i", 0.1911, 0.1567, 0.0781], ["Sb", "2i", 0.1545, 0.1777, 0.555], ["Sb", "2i", 0.3992, 0.5876, 0.6851], ["S", "2i", 0.0876, 0.4651, 0.7263], ["S", "2i", 0.1991, 0.8384, 0.4156], ["S", "2i", 0.299, 0.922, 0.7689], ["S", "2i", 0.4171, 0.574, 0.0764]]}}, "values": {"formation_energy_eV_per_atom": -0.63, "energy_above_hull_meV_per_atom": 0, "band_gap_eV": 1.46, "gap_is_direct": false, "least_direct_gap_eV": 1.85, "density_g_per_cm3": 4.89, "volume_Å3_per_atom": 28.85, "magnetic_order": "none", "formation_energy_with_spin_orbit_eV_per_atom": -0.624, "band_gap_with_spin_orbit_eV": 1.45, "least_direct_gap_with_spin_orbit_eV": 1.84, "dimensions_of_bonding": 3, "is_polar": false, "nearest_neighbours_Å": {"S–S": 2.09, "Sb–S": 2.43, "Fr–S": 3.51}, "neighbours": {"Fr": "10 S at 3.51 to 3.95 Å and 1 Fr at 3.95 Å", "Sb1": "5 S (4 at 2.43 to 2.80 and 1 at 3.24 Å)", "Sb2": "4 S (3 at 2.45 to 2.62 and 1 at 2.96 Å) [SbS₄, all to one side, with angles of 84 to 172°; 1 more S at 3.54 Å]", "S1": "3 Sb (1 at 2.45, 1 at 2.70 and 1 at 3.24 Å, the nearest two 100° apart) and 2 Fr at 3.58 and 3.69 Å", "S2": "3 Sb (1 at 2.43, 1 at 2.80 and 1 at 2.96 Å) and 1 Fr at 3.63 Å", "S3": "2 Sb at 2.46 and 2.52 Å (103° apart) and 3 Fr (1 at 3.58, 1 at 3.60 and 1 at 3.68 Å)", "S4": "1 S at 2.09 Å, 1 Sb at 2.62 Å (S–S–Sb 110°) and 4 Fr at 3.51 to 3.95 Å"}, "shortest_distances_of_other_pairs_Å": {"Sb–Sb": 3.83}, "lowest_mixture_of_other_formulas": [{"formula": "Fr2Sb4S7", "space_group": "P2_1/c", "share_of_atoms": 0.735, "formation_energy_eV_per_atom": -0.664, "structure_is_by_analogy": true}, {"formula": "FrSbS6", "space_group": "P2_1/c", "share_of_atoms": 0.143, "formation_energy_eV_per_atom": -0.448, "structure_is_by_analogy": true}, {"formula": "Fr4Sb14S23", "space_group": "P-1", "share_of_atoms": 0.122, "formation_energy_eV_per_atom": -0.547, "structure_is_by_analogy": true}], "energy_above_that_mixture_meV_per_atom": -10}, "notes_on_the_results": {"notes": ["Through its 5 S, Sb1 shares edges with 4 Sb, and a corner with 1 Sb (Sb–S–Sb 100°). Through its 4 S, Sb2 shares edges with 2 Sb, and a corner with 1 Sb (Sb–S–Sb 100°). That count leaves out Fr.", "The formation energy is relative to bcc Fr (a calculated form, as the solid has never been made), rhombohedral Sb and orthorhombic S₈.", "The relaxed crystal is itself among the listed phases, one built by analogy with a form of CsSb₂S₄.", "No moments survive from a start with parallel spins.", "The band gap is indirect, from the zone-boundary point k = (0, 0, 0.5) to the zone-boundary point k = (0.5, 0.5, 0). The least direct gap lies at a point near k = (0.54, 0.33, 0.13). Here k is in the reciprocal axes of the conventional cell."]}, "run_times": {"relaxation_and_ground_state": ["The learned potential PET-MAD, first guess at the structure, which DFT may not use (14 atoms): 15 s on 4 vCPUs (AMD EPYC).", "r²SCAN+rVV10 single point, 2 runs (14 atoms): 44 s (100 k-points) and 49 s (24 k-points, spin-polarised) on 16 vCPUs (Intel Xeon).", "r²SCAN+rVV10 single point (14 atoms, 18 k-points): 52 s on 4 vCPUs (Intel Xeon).", "r²SCAN+rVV10 relaxation, 2 runs (14 atoms, 24 k-points): 50 s (2 steps) and 96 s (10 steps) on 16 vCPUs (Intel Xeon).", "r²SCAN+rVV10 single point with band energies, 4 runs (14 atoms, 24 k-points): from 17 s (bands at 44 k-points) to 45 s (bands at 114 k-points) on 16 vCPUs (Intel Xeon), summing to 1.8 min.", "r²SCAN+rVV10+SOC single point with band energies (14 atoms, 18 k-points, bands at 13 k-points): 73 s on 16 vCPUs (Intel Xeon).", "Together these used 1.9 vCPU-hours."]}}